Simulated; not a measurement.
{"material": "P4₂/nmc ZrO₂(001) on F-43m TiNiSn(100)", "family": "junctions of semiconductors and insulators", "design": {"substrate": "TiNiSn", "film": "ZrO2 P4_2/nmc", "fit": 1}, "method": "One abrupt interface between two stoichiometric slabs in vacuum, at 0 K, with the film strained to the substrate. Indices are on the axes of each space group's standard setting. Each crystal was relaxed beforehand in r²SCAN+rVV10 in VASP. The learned potential PET-MAD ranked its faces and endings, and with D3 chose the arrangement, and but for magnetic metals and some other magnets set the film's thinning and inner displacements and each slab's far face, which DFT holds as they are. r²SCAN+rVV10 in our DFT code (PAW, 480 eV, dipole correction) relaxed up to 6 Å on each side of the interface, and the same atoms of each slab alone, for up to three pairs of endings. The values are those of the pair with the highest work of separation less the cost of its two cuts, which is the potential's less what the bare slabs gain in DFT. Band edges are those of the unstrained bulk crystals in HSE06, plus any spin–orbit shift from r²SCAN in VASP, lined up by the atoms' potentials in each slab's middle, and followed to the interface along any field there.", "check_against_measurements": {"summary": "The valence offsets were compared with published measurements on 103 pairs, whatever face was measured, and the conduction offsets on 40, many of them derived from measured gaps. They were 0.91 and 0.93 eV off (root mean square). Half of the valence offsets were within 0.38 eV, but 19 missed by over 1 eV, and the worst by 3.9 eV. Sorted afterwards, those with a face that is said to be made neutral by a partly filled plane, or with a warning of a field, did no better than predicting no change, and those with a gap of over 6 eV were about 1.2 eV off. The work and the dipole are unchecked. About a fifth of the library was added after this comparison: most of its magnets, ordered alloys and semimetals, every crystal of over 24 atoms, and those with Pr, Nd or a noble gas.", "properties": {"valence offset": {"bar": "missed, with a mean error in a change of 0.92 eV, against a bar of 0.35 and 1.76 for predicting no change", "least_change_taken_as_resolved": "0.95 eV"}, "conduction offset": {"bar": "missed, with a mean error in a change of 0.70 eV, against a bar of 0.35 and 1.42 for predicting no change", "least_change_taken_as_resolved": "0.95 eV"}}}, "known_limit": "Our DFT code often warns that a k-mesh, which is shifted off Γ, lacks the crystal's symmetry. For 107 bulk crystals with that warning, the HSE06 gaps were within 0.1 eV of VASP's. Its effect on the slabs is untested.", "warnings": ["Nothing tests how far the two crystals would react in time, or whether this interface could be grown. Other faces, endings or oxygen contents can give very different values."], "caution": "Some of these results are doubtful; see the notes after them.", "substrate": {"formula": "TiNiSn", "space_group": "F-43m", "lattice_lengths_A": [5.893, 5.893, 5.893], "face": "(100)", "cells_in_the_ending": 2, "outer_planes_before_relaxing": "Ni, Ti₂Sn₂ at 1.5 Å, Ni₂ at 2.9 Å", "on_the_relaxed_bare_face": "each element's outermost atom lies at a depth of 0.0 Å for Ni, 1.1 Å for Sn and 1.3 Å for Ti", "hse06_gap_eV": 0.6, "r2scan_rvv10_gap_without_spin_orbit_coupling_eV": 0.54, "spin_orbit_coupling_included": true, "bare_ionisation_energy_eV": 4.64, "bare_electron_affinity_eV": 4.04}, "film": {"formula": "ZrO2", "space_group": "P4_2/nmc", "lattice_lengths_A": [3.596, 3.596, 5.201], "face": "(001)", "cells_in_the_ending": 1, "outer_planes_before_relaxing": "O, Zr at 1.0 Å, O at 2.1 Å, O at 2.6 Å", "on_the_relaxed_bare_face": "each element's outermost atom lies at a depth of 0.0 Å for O and 0.8 Å for Zr", "note": "The lattice lengths are the unstrained crystal's, and the bare levels the strained film's.", "hse06_gap_eV": 5.69, "r2scan_rvv10_gap_without_spin_orbit_coupling_eV": 4.58, "spin_orbit_coupling_included": true, "bare_ionisation_energy_eV": 8.42, "bare_electron_affinity_eV": 2.73}, "fit": "5 cells of ZrO₂(001) on 4 of TiNiSn(100), with [2-10] along [01-1], in 69.5 Å² and 201 atoms; the film is strained by +3.6% and +3.6% in the plane and −1.2% along its normal", "values": {"valence_offset_eV": -3.99, "conduction_offset_eV": 1.11, "work_of_separation_J_per_m2": 1.68, "shortest_distance_across_A": 1.88, "interface_dipole_eV": -0.21, "alignment": "straddling (type I), with the lower conduction edge in TiNiSn and the higher valence edge in TiNiSn"}, "standard_errors": {}, "definitions": {"valence_offset_eV": "The film's valence edge less the substrate's.", "conduction_offset_eV": "The film's conduction edge less the substrate's.", "work_of_separation_J_per_m2": "The energy to part the interface into two relaxed slabs, with the film still strained.", "shortest_distance_across_A": "The shortest distance between an atom of the substrate and one of the film.", "interface_dipole_eV": "How far joining raises the film's levels against the substrate's, from where a common vacuum level puts them."}, "search": ["the learned potential PET-MAD, with D3's dispersion, relaxed 32 placings, and has a work of separation of 1.75 J/m² for this one", "TiNiSn(100) is made neutral by a partly filled outer plane, and ends, before relaxing and in 2 cells of its face, in Ni, Ti₂Sn₂ at 1.5 Å, Ni₂ at 2.9 Å", "ZrO₂ ends, before relaxing and in one cell of its face, in O, Zr at 1.0 Å, O at 2.1 Å, O at 2.6 Å"], "other_endings": [], "bonding": "shortest distance across 1.88 Å (O–Ti, the film's atom first); contacts within 1.17 times their covalent radii and 0.7 Å of both atoms' shortest: O–Ti 5.8 per nm² at 1.88–2.02 Å, O–Ni 4.3 per nm² at 1.94–2.05 Å, Zr–Ni 4.3 per nm² at 2.47–2.75 Å, Zr–Sn 2.9 per nm² at 3.24–3.27 Å", "structure": {"cell_A": [[0.0, 8.334, 0.0], [-8.334, 0.0, 0.0], [0.0, 0.0, 56.0]], "symbols": "Ni Ti Sn Ti Sn Ni Ni Ti Sn Ti Sn Ni Ni Ti Sn Ti Sn Ni Ni Ti Sn Ti Sn Ni Ni Ti Sn Ti Sn Ni Ni Ti Sn Ti Sn Ni Ni Ti Sn Ti Sn Ni Ni Ti Sn Ti Sn Ni Ni Ti Sn Ti Sn Ni Ni Ti Sn Ti Sn Ni Ni Ti Sn Ti Sn Ni Ni Ti Sn Ti Sn Ni Ni Ti Sn Ti Sn Ni Ni Ti Sn Ti Sn Ni Ni Ti Sn Ti Sn Ni Ni Ti Sn Ti Sn Ni O Zr O O Zr O O Zr O O Zr O O Zr O O Zr O O Zr O O Zr O O Zr O O Zr O O Zr O O Zr O O Zr O O Zr O O Zr O O Zr O O Zr O O Zr O O Zr O O Zr O O Zr O O Zr O O Zr O O Zr O O Zr O O Zr O O Zr O O Zr O O Zr O O Zr O O Zr O O Zr O O Zr O O Zr O O Zr O", "substrate_atoms": 96, "positions_from_the_learned_potential_A": [[-8.33, 6.25, 7.35], [-1.96, 6.26, 8.69], [-0.0, 3.99, 8.43], [-2.21, 2.09, 8.69], [-4.17, 4.35, 8.43], [-2.08, 4.17, 10.03], [-6.25, 4.17, 10.03], [-4.17, 4.17, 11.48], [-6.25, 6.25, 11.54], [-8.33, 4.16, 11.48], [-6.25, 2.08, 11.54], [0.0, 6.25, 12.98], [0.0, 2.08, 12.98], [-2.08, 6.25, 14.45], [0.0, 4.17, 14.45], [-2.08, 2.08, 14.45], [0.0, 0.0, 14.45], [-2.08, 4.17, 15.92], [-6.25, 4.17, 15.92], [-4.17, 4.17, 17.4], [-2.08, 2.08, 17.4], [0.0, 4.17, 17.4], [-6.25, 2.08, 17.4], [0.0, 6.25, 18.87], [0.0, 2.08, 18.87], [-2.08, 6.25, 20.34], [0.0, 4.17, 20.34], [-2.08, 2.08, 20.34], [0.0, 0.0, 20.34], [-2.08, 4.17, 21.82], [-6.25, 4.17, 21.82], [-4.17, 4.17, 23.29], [-2.08, 2.08, 23.29], [0.0, 4.17, 23.29], [-6.25, 2.08, 23.29], [0.0, 6.25, 24.76], [0.0, 2.08, 24.76], [-2.09, 6.26, 26.18], [-0.0, 4.17, 26.21], [-2.09, 2.1, 26.25], [-0.02, 8.33, 26.3], [-2.07, 4.18, 27.67], [-6.25, 4.13, 27.66], [-8.29, 8.29, 29.46], [-2.09, 2.15, 29.23], [-8.25, 4.38, 29.14], [-6.33, 2.01, 29.13], [-0.03, 2.33, 30.57], [-4.17, 2.08, 7.35], [-6.12, 2.09, 8.69], [-4.17, 8.15, 8.43], [-6.38, 6.25, 8.69], [-0.0, 0.18, 8.43], [-6.25, 8.33, 10.03], [-2.08, 8.33, 10.03], [-8.33, 0.0, 11.48], [-2.09, 2.08, 11.54], [-4.17, 8.33, 11.48], [-2.08, 6.25, 11.54], [-4.17, 2.08, 12.98], [-4.17, 6.25, 12.98], [-6.25, 2.08, 14.45], [-4.17, 0.0, 14.45], [-6.25, 6.25, 14.45], [-4.17, 4.17, 14.45], [-6.25, 0.0, 15.92], [-2.08, 0.0, 15.92], [0.0, 0.0, 17.4], [-6.25, 6.25, 17.4], [-4.17, 0.0, 17.4], [-2.08, 6.25, 17.4], [-4.17, 2.08, 18.87], [-4.17, 6.25, 18.87], [-6.25, 2.08, 20.34], [-4.17, 0.0, 20.34], [-6.25, 6.25, 20.34], [-4.17, 4.17, 20.34], [-6.25, 0.0, 21.82], [-2.08, 0.0, 21.82], [0.0, 0.0, 23.29], [-6.25, 6.25, 23.29], [-4.17, 0.0, 23.29], [-2.08, 6.25, 23.29], [-4.17, 2.08, 24.76], [-4.17, 6.25, 24.76], [-6.25, 2.06, 26.21], [-4.17, 0.01, 26.27], [-6.26, 6.25, 26.21], [-4.16, 4.16, 26.22], [-6.26, 8.3, 27.73], [-2.1, 0.08, 27.78], [-4.27, 3.88, 29.17], [-6.14, 6.24, 29.09], [-4.17, 0.02, 29.33], [-2.02, 6.28, 29.03], [-4.08, 5.9, 30.42], [-6.5, 2.12, 48.65], [-4.83, 2.95, 47.76], [-5.66, 4.61, 46.9], [-6.51, 2.1, 46.08], [-7.38, 3.76, 45.16], [-5.7, 4.58, 44.21], [-6.53, 2.08, 43.53], [-4.87, 2.92, 42.57], [-5.71, 4.59, 41.58], [-6.54, 2.09, 41.0], [-7.37, 3.76, 40.01], [-5.7, 4.59, 39.01], [-6.54, 2.09, 38.43], [-4.87, 2.92, 37.44], [-5.96, 4.44, 36.36], [-6.87, 1.94, 35.74], [-7.73, 3.66, 34.91], [-6.17, 4.25, 33.64], [-6.45, 1.45, 33.12], [-4.87, 2.23, 32.01], [-4.76, 4.01, 30.98], [-3.17, 3.78, 48.65], [-1.5, 4.61, 47.76], [-2.33, 6.28, 46.9], [-3.18, 3.77, 46.08], [-4.04, 5.43, 45.16], [-2.37, 6.25, 44.21], [-3.2, 3.75, 43.53], [-1.54, 4.59, 42.57], [-2.37, 6.26, 41.58], [-3.2, 3.76, 41.0], [-4.04, 5.42, 40.01], [-2.37, 6.26, 39.01], [-3.2, 3.75, 38.43], [-1.54, 4.59, 37.44], [-2.37, 6.24, 36.53], [-3.59, 3.57, 35.67], [-4.63, 5.18, 34.74], [-2.87, 6.06, 34.12], [-3.24, 3.02, 33.01], [-1.58, 4.0, 32.18], [-2.57, 5.68, 31.6], [-4.83, 7.12, 48.65], [-3.17, 7.95, 47.76], [-4.0, 1.28, 46.9], [-4.85, 7.1, 46.08], [-5.71, 0.43, 45.16], [-4.03, 1.25, 44.21], [-4.87, 7.08, 43.53], [-3.21, 7.92, 42.57], [-4.04, 1.25, 41.58], [-4.87, 7.09, 41.0], [-5.7, 0.42, 40.01], [-4.04, 1.25, 39.01], [-4.87, 7.09, 38.43], [-3.21, 7.92, 37.44], [-4.27, 1.15, 36.39], [-5.16, 6.85, 35.77], [-5.98, 0.27, 34.89], [-4.13, 0.69, 33.87], [-5.22, 6.54, 33.03], [-3.4, 7.37, 32.51], [-4.03, 0.56, 31.21], [-1.5, 0.45, 48.65], [-8.17, 1.28, 47.76], [-0.66, 2.95, 46.9], [-1.51, 0.44, 46.08], [-2.37, 2.09, 45.16], [-0.7, 2.92, 44.21], [-1.53, 0.42, 43.53], [-8.21, 1.26, 42.57], [-0.7, 2.92, 41.58], [-1.54, 0.42, 41.0], [-2.37, 2.09, 40.01], [-0.7, 2.92, 39.01], [-1.54, 0.42, 38.43], [-8.21, 1.26, 37.44], [-0.96, 2.85, 36.37], [-1.79, 0.3, 35.79], [-2.7, 1.9, 34.83], [-0.79, 2.54, 33.74], [-1.66, 8.22, 33.19], [-8.3, 0.82, 32.54], [-8.07, 4.31, 31.08], [-8.17, 5.45, 48.65], [-6.5, 6.28, 47.76], [-7.33, 7.95, 46.9], [-8.18, 5.44, 46.08], [-0.71, 7.09, 45.16], [-7.37, 7.92, 44.21], [-8.2, 5.42, 43.53], [-6.54, 6.26, 42.57], [-7.37, 7.92, 41.58], [-8.2, 5.42, 41.0], [-0.7, 7.09, 40.01], [-7.37, 7.92, 39.01], [-8.2, 5.42, 38.43], [-6.54, 6.26, 37.44], [-7.45, 7.89, 36.45], [-0.06, 5.31, 35.88], [-1.11, 6.85, 34.88], [-7.53, 7.5, 33.87], [-0.36, 5.2, 33.38], [-7.05, 5.94, 32.28], [-7.93, 7.55, 31.26]], "relaxed_positions_A": [[-8.33, 6.25, 7.35], [-1.96, 6.26, 8.69], [-0.0, 3.99, 8.43], [-2.21, 2.09, 8.69], [-4.17, 4.35, 8.43], [-2.08, 4.17, 10.03], [-6.25, 4.17, 10.03], [-4.17, 4.17, 11.48], [-6.25, 6.25, 11.54], [-8.33, 4.16, 11.48], [-6.25, 2.08, 11.54], [0.0, 6.25, 12.98], [0.0, 2.08, 12.98], [-2.08, 6.25, 14.45], [0.0, 4.17, 14.45], [-2.08, 2.08, 14.45], [0.0, 0.0, 14.45], [-2.08, 4.17, 15.92], [-6.25, 4.17, 15.92], [-4.17, 4.17, 17.4], [-2.08, 2.08, 17.4], [0.0, 4.17, 17.4], [-6.25, 2.08, 17.4], [0.0, 6.25, 18.87], [0.0, 2.08, 18.87], [-2.08, 6.25, 20.34], [0.0, 4.17, 20.34], [-2.08, 2.08, 20.34], [0.0, 0.0, 20.34], [-2.08, 4.17, 21.82], [-6.25, 4.17, 21.82], [-4.17, 4.17, 23.29], [-2.08, 2.08, 23.29], [0.0, 4.17, 23.29], [-6.25, 2.08, 23.29], [0.0, 6.25, 24.76], [0.0, 2.08, 24.76], [-2.09, 6.27, 26.18], [-0.01, 4.16, 26.22], [-2.1, 2.1, 26.24], [-0.01, 8.34, 26.31], [-2.08, 4.18, 27.68], [-6.26, 4.14, 27.67], [-8.29, 8.25, 29.49], [-2.0, 2.12, 29.22], [-8.27, 4.41, 29.14], [-6.4, 2.01, 29.14], [-0.01, 2.35, 30.64], [-4.17, 2.08, 7.35], [-6.12, 2.09, 8.69], [-4.17, 8.15, 8.43], [-6.38, 6.25, 8.69], [-0.0, 0.18, 8.43], [-6.25, 8.33, 10.03], [-2.08, 8.33, 10.03], [-8.33, 0.0, 11.48], [-2.09, 2.08, 11.54], [-4.17, 8.33, 11.48], [-2.08, 6.25, 11.54], [-4.17, 2.08, 12.98], [-4.17, 6.25, 12.98], [-6.25, 2.08, 14.45], [-4.17, 0.0, 14.45], [-6.25, 6.25, 14.45], [-4.17, 4.17, 14.45], [-6.25, 0.0, 15.92], [-2.08, 0.0, 15.92], [0.0, 0.0, 17.4], [-6.25, 6.25, 17.4], [-4.17, 0.0, 17.4], [-2.08, 6.25, 17.4], [-4.17, 2.08, 18.87], [-4.17, 6.25, 18.87], [-6.25, 2.08, 20.34], [-4.17, 0.0, 20.34], [-6.25, 6.25, 20.34], [-4.17, 4.17, 20.34], [-6.25, 0.0, 21.82], [-2.08, 0.0, 21.82], [0.0, 0.0, 23.29], [-6.25, 6.25, 23.29], [-4.17, 0.0, 23.29], [-2.08, 6.25, 23.29], [-4.17, 2.08, 24.76], [-4.17, 6.25, 24.76], [-6.24, 2.07, 26.21], [-4.18, 0.0, 26.28], [-6.27, 6.24, 26.22], [-4.16, 4.18, 26.22], [-6.25, 8.3, 27.75], [-2.11, 0.07, 27.75], [-4.26, 3.78, 29.13], [-6.1, 6.23, 29.15], [-4.15, 0.1, 29.36], [-2.05, 6.3, 29.06], [-4.08, 5.81, 30.49], [-6.23, 2.1, 48.71], [-4.56, 2.93, 47.82], [-5.39, 4.59, 46.96], [-6.24, 2.08, 46.14], [-7.11, 3.74, 45.22], [-5.43, 4.57, 44.27], [-6.26, 2.06, 43.59], [-4.6, 2.9, 42.63], [-5.44, 4.57, 41.64], [-6.27, 2.07, 41.06], [-7.1, 3.74, 40.06], [-5.43, 4.57, 39.07], [-6.27, 2.07, 38.49], [-4.6, 2.9, 37.49], [-5.78, 4.37, 36.45], [-6.72, 1.85, 35.75], [-7.65, 3.56, 34.94], [-6.08, 4.14, 33.68], [-6.44, 1.38, 33.14], [-4.91, 2.24, 32.01], [-4.67, 3.97, 30.96], [-2.9, 3.76, 48.71], [-1.23, 4.59, 47.82], [-2.06, 6.26, 46.96], [-2.91, 3.75, 46.14], [-3.77, 5.41, 45.22], [-2.1, 6.23, 44.27], [-2.93, 3.73, 43.59], [-1.27, 4.57, 42.63], [-2.1, 6.24, 41.64], [-2.93, 3.74, 41.06], [-3.77, 5.4, 40.06], [-2.1, 6.24, 39.07], [-2.93, 3.74, 38.49], [-1.27, 4.57, 37.49], [-2.23, 6.17, 36.59], [-3.45, 3.49, 35.7], [-4.56, 5.05, 34.76], [-2.85, 6.02, 34.16], [-3.25, 2.93, 33.05], [-1.55, 3.94, 32.26], [-2.57, 5.58, 31.7], [-4.56, 7.1, 48.71], [-2.9, 7.93, 47.82], [-3.73, 1.26, 46.96], [-4.58, 7.09, 46.14], [-5.44, 0.41, 45.22], [-3.76, 1.23, 44.27], [-4.6, 7.06, 43.59], [-2.94, 7.91, 42.63], [-3.77, 1.24, 41.64], [-4.6, 7.07, 41.06], [-5.43, 0.4, 40.06], [-3.77, 1.24, 39.07], [-4.6, 7.07, 38.49], [-2.94, 7.91, 37.49], [-4.0, 1.12, 36.51], [-5.06, 6.75, 35.8], [-5.98, 0.1, 34.86], [-4.14, 0.57, 33.97], [-5.25, 6.54, 33.1], [-3.42, 7.31, 32.51], [-4.12, 0.51, 31.28], [-1.23, 0.43, 48.71], [-7.9, 1.26, 47.82], [-0.39, 2.93, 46.96], [-1.24, 0.42, 46.14], [-2.1, 2.07, 45.22], [-0.43, 2.9, 44.27], [-1.26, 0.4, 43.59], [-7.94, 1.24, 42.63], [-0.43, 2.9, 41.64], [-1.27, 0.4, 41.06], [-2.1, 2.07, 40.06], [-0.43, 2.9, 39.07], [-1.27, 0.4, 38.49], [-7.94, 1.24, 37.49], [-0.68, 2.83, 36.51], [-1.62, 0.22, 35.84], [-2.69, 1.71, 34.81], [-0.76, 2.49, 33.83], [-1.71, 8.25, 33.26], [-8.31, 0.82, 32.57], [-8.12, 4.34, 31.1], [-7.9, 5.43, 48.71], [-6.23, 6.26, 47.82], [-7.06, 7.93, 46.96], [-7.91, 5.42, 46.14], [-0.44, 7.07, 45.22], [-7.1, 7.9, 44.27], [-7.93, 5.4, 43.59], [-6.27, 6.24, 42.63], [-7.1, 7.9, 41.64], [-7.93, 5.4, 41.06], [-0.43, 7.07, 40.06], [-7.1, 7.9, 39.07], [-7.93, 5.4, 38.49], [-6.27, 6.24, 37.49], [-7.24, 7.83, 36.56], [0.06, 5.26, 35.91], [-1.07, 6.74, 34.88], [-7.57, 7.45, 33.94], [-0.32, 5.12, 33.44], [-7.07, 5.92, 32.25], [-7.99, 7.52, 31.35]], "largest_force_eV_per_A": 0.07}, "notes_on_the_results": {"warnings": ["Alone, the slab of TiNiSn has states deep in its gap, as a face that isn't fully reconstructed does. Its bare levels, the dipole and the work may therefore be far from a real surface's, and so may the line-up where the crystals hardly bond.", "The slab of ZrO₂ carries a field, by which its levels are put 0.16 eV higher at the interface than in its middle. The values are less sure for that.", "In the slab of ZrO₂, the elements' potentials have shifted from the bulk's by amounts that differ by 0.31 eV, and their mean places its edges.", "The joined cell has next to no gap in r²SCAN, so the offsets depend on how the states there are filled.", "The joined cell has rearranged, moving an atom of O in ZrO₂ by 1.6 Å, and another search could end elsewhere.", "The crystals have begun to react or mix, and the values include that. These atoms have lost at least half of their shortest bonds to their own crystal, and are bonded to the other: 1 O of ZrO₂ (from Zr to Ti).", "Alone, the slab of ZrO₂ has rearranged, moving an atom of Zr by 1.4 Å. Its bare levels are that slab's, and the work is measured against it."]}, "run_times": ["structure search with the learned potential PET-MAD and D3 (201 atoms): 856 s on 16 vCPUs (AMD EPYC).", "r²SCAN+rVV10 potentials and edges of a bulk crystal in our DFT code, 2 runs (3 to 6 atoms): 4 to 7 s each on 16 vCPUs (AMD EPYC).", "HSE06 band edges of a bulk crystal in our DFT code, 2 runs (3 to 6 atoms): 6 to 9 s each on 16 vCPUs (AMD EPYC, Intel Xeon).", "r²SCAN+rVV10 relaxation of a slab in our DFT code, 3 runs (96 to 201 atoms): 80 to 833 s each on 16 vCPUs (AMD EPYC, Intel Xeon).", "r²SCAN+rVV10 single point of a slab in our DFT code (201 atoms): 484 s on 60 vCPUs (Intel Xeon).", "r²SCAN+rVV10 single point of a slab in our DFT code, 2 runs (96 to 105 atoms): 183 to 366 s each on 16 vCPUs (Intel Xeon)."]}